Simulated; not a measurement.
{"formula": "RaSr4Se5", "space_group": "C2/m", "property": "orbital make-up of the electronic states", "method": {"name": "r²SCAN+rVV10, with Löwdin's projections of the states", "program": "our DFT code", "known_error": "In our tests on 61 crystals, our DFT code and VASP agreed within 0.05 eV on a centre and 1 point on a share nine times in ten, but another choice of orbitals often changes a share by 10 to 60% of itself, and typically moves a centre by 0.1 eV, or by 0.3 for an early metal's d and 0.7 for a metal's p."}, "notes": ["Our DFT code projects the states on free atoms' orbitals, made orthogonal by Löwdin's method, and our own script averages over energy, so counts and shares are approximate.", "A shell's centre is the mean energy of the middle 80% of its filled states, over all its element's atoms, and its marks are the means around their 10% and 90% points. Its count includes its share of the bonds, so a formally empty shell has one too.", "Energies are from the valence-band top, and states are counted down to −17 eV. A shell may have gaps between its marks, so its centre is a mean and needn't be a level. Weight in a distant band can pull a mark far out, and the centre too.", "The shares of the highest filled and the lowest empty state are means over any states that are degenerate with them. Those within 0.3 eV can differ, since a flatter band nearby can outweigh that state.", "The rest of the states lies in shells that aren't named, such as most elements' outer s, or in no orbital, as between the atoms. Most metals' empty p shells aren't projected on, so their neighbours' counts and shares take in part of that weight.", "The empty d shells of Ra and Sr are projected on for the shares, and not for the counts.", "The d shells of Ra and Sr are wide enough to take in part of the neighbours' states, so their weight in the filled states can be too high.", "These states are calculated without spin–orbit coupling, which would split Se 4p.", "The remaining notes are on the crystal's structure and ground state.", "Nearly all the compounds of Ra from which the hull is built are copies of like elements' compounds, so a missing competing phase is likelier than usual.", "The gap in r²SCAN+rVV10 is typically 20 to 30% too narrow, by our tests.", "With spin–orbit coupling a gap in r²SCAN+rVV10 is usually too narrow, so it needn't be nearer the real one than the gap without."], "structure": {"cell": {"a": 14.921, "b": 4.488, "c": 11.04, "beta": 119.52}, "sites": [["Ra", "2a", 0, 0, 0], ["Sr", "4i", 0.2007, 0, 0.7943], ["Sr", "4i", 0.402, 0, 0.5986], ["Se", "2c", 0, 0, 0.5], ["Se", "4i", 0.2043, 0, 0.3113], ["Se", "4i", 0.3921, 0, 0.108]], "relaxed_in": "r²SCAN+rVV10", "starting_structure": "a guess, made by putting other elements into another crystal's structure, with its cell estimated from like compounds, by learned potentials and a fit to DFT's volumes"}, "values": {"filled_shells": {"Se 4p": {"electrons_per_atom": 5.5, "centre_eV": -1.07, "lower_mark_eV": -2.0, "upper_mark_eV": -0.5}}, "shares_within_0.3_eV_of_the_valence_band_top_percent": {"Se 4p": 92, "Sr 4d": 5, "Ra 6d": 1, "the rest": 2}, "shares_within_0.3_eV_of_the_conduction_band_bottom_percent": {"Sr 4d": 68, "Ra 6d": 28, "Se 4p": 2, "the rest": 2}, "shares_of_the_highest_filled_state_percent": {"Se 4p": 98, "the rest": 2}, "shares_of_the_lowest_empty_state_percent": {"Sr 4d": 68, "Ra 6d": 30, "the rest": 2}}, "ground_state": {"method": "r²SCAN+rVV10", "program": "our DFT code", "energy_above_hull_meV_per_atom": 22, "magnetic_order": "none"}, "repeats": [{"of": "the analysis of the shells", "report": ["Our own script projected VASP's r²SCAN+rVV10 states of our DFT code's structure on free atoms' orbitals, made orthogonal by Löwdin's method, so counts and shares are approximate.", "Filled states per atom, of the shells that this analysis covers, with their centre, and in brackets their mean energies around the 10% and the 90% mark: Se 4p, 5.5 electrons at −1.07 eV (−1.97 to −0.46).", "Energies are from the valence-band top, and states are counted down to −17 eV. A shell may have gaps between its marks, and a little weight in a distant band can pull either one far out."]}, {"of": "the analysis of the band edges", "report": ["Our own script projected VASP's r²SCAN+rVV10 states of our DFT code's structure on free atoms' orbitals, made orthogonal by Löwdin's method, so counts and shares are approximate.", "States within 0.3 eV of the valence-band top: 92% Se 4p, 5% Sr 4d and 1% Ra 6d. The highest filled state itself is 98% Se 4p. The d shell of Sr is wide enough to take in part of its neighbours' states, so its share can be too high.", "States within 0.3 eV of the conduction-band bottom: 68% Sr 4d, 28% Ra 6d and 2% Se 4p. The lowest empty state itself is 68% Sr 4d and 30% Ra 6d.", "The analysis covers only Ra 6d, Sr 4d and Se 4p, so any other shell, such as the s of Ra and Sr, counts among the other orbitals, however large its part."]}], "run_times": {"this_property": ["Our DFT code, r²SCAN+rVV10 single point with density of states, 2 runs (10 atoms, 6×6×6 k-mesh, 14×14×14 k-mesh for the density of states): 82 s to 1.7 min each on 16 vCPUs (AMD EPYC).", "Of these, the runs added for the analysis of the shells (methods run: r²SCAN+rVV10) used 22 vCPU-minutes.", "Of these, the runs added for the analysis of the band edges (methods run: r²SCAN+rVV10) used 27 vCPU-minutes.", "A calculation may also rest on runs that weren't added for it."]}}